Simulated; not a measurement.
{"property": "binding of a point defect to a dislocation", "host": "Mo", "host_structure": "bcc", "dislocation": "1/2⟨111⟩ 71° mixed dislocation", "burgers_vector": "1/2⟨111⟩, 2.71 Å long", "line": "⟨111⟩", "glide_plane": "{110}", "defect": "Ti in place of Mo", "series": ["Substitutes for Mo, and its vacancy, at the 1/2⟨111⟩ 71° mixed dislocation in Mo, by defect", "Ti in place of Mo at the dislocations of Mo, by dislocation", "Substitutional Ti at the 1/2⟨111⟩ 71° mixed dislocation in bcc elements, by host"], "definition": "The defect's energy in the perfect crystal less that at its best place found at the core, each over the same cell without it, so that a positive value means attraction. The defect is defined by the atoms added and removed, and may take any shape.", "cell": "A periodic cell of 609 atoms, 8.1 Å long along the line, has two straight dislocations of opposite sign. Each lies 22 Å from the nearest other, and the cell was strained to cancel its mean normal stresses across the line, which leaves shear stresses of up to 0.6 GPa. One dislocation takes the defect.", "method": "Plane-wave PAW DFT in our DFT code, at 0 K, with no vibrations or spin–orbit coupling. Every run has a cutoff of 330 eV (the middle of its fade, and below the program's default for many elements) and Gaussian smearing of 0.25 eV. PBEsol relaxed the structures, at its own lattice. The values in r²SCAN and RPBE are single points on those, scaled to each one's own volume. Each supercell's energy follows our DFT code's search for lower electronic states, magnetic ones included. The reference is a perfect supercell of 216 atoms with the same length along the line. Forces are under 0.02 eV/Å, with the atoms over 11 Å across the line from the defect held, on a 1×1×2 k-mesh that is shifted by a quarter step. Half-shifted meshes of 2×2×8 and 3×3×8 in the two cells, run from the same moments with no new search, change PBEsol's binding by +0.02 eV, which is added to each method's value. They also decide between places within 0.08 eV.", "search": "At the core the learned potential PET-MAD made 33 relaxations, from unlike sites and from random leaps. DFT relaxed 6 structures: the lowest of those and some sites picked for their strain or bonding. The perfect crystal was searched likewise, with 1 in DFT.", "known_errors": "This kind of calculation narrowly missed its check against measurements. r²SCAN gave 9 of 13 bindings within a factor of 1.5 (median error 18%), while H in Al, N in Fe, O in Ta and Ag in Al were 36 to 70% too weak. Differences between like cases had 13 of 16 signs right, but a median error of 53%, where 50% was allowed. That covers only the hosts Al, Fe, Ni, Cu, Ag, Ta and W. In a test with embedded-atom potentials, this cell bound a vacancy 9% more strongly in W and 9% more strongly in Fe than a cell over twice as wide. In 5 DFT repeats, a line at least half as long again changed the binding by 0.015 eV (3%) on average. In 11 random cases, a search twice as wide and from another seed changed none by over 0.03 eV (3%). On nine bindings in Al, Cu, Mo and W, eight of them in smaller cells, r²SCAN in VASP differed by 0.012 eV (2%) on average, and by at most 0.035 eV (9%). On 27 in Al, Nb and Ta it differed by 0.029 eV (4%) on average, and most for Fe, whose moments differed too: by 0.12 eV (14%) in Ta, and by 0.23 eV in Nb, where our DFT code found no binding. In 58 tests of r²SCAN, PBEsol and RPBE on small cells, these settings gave forces within 0.5% of those at 600 eV with the default cores.", "doubts": ["Some of these results are doubtful; see the notes after them."], "binding_energy_eV": {"PBEsol": 0.02, "r²SCAN": 0.03, "RPBE": 0.02}, "agreement": "At least one is within 0.03 eV of zero, so the sign is unsure. They span 0.01 eV, or 43% of their mean size.", "by_place": {"about": "PBEsol's binding at each unlike place that it relaxed, on the relaxations' mesh, plus the finer meshes' change of the best place's binding. So the other rows can be 0.1 eV off.", "columns": ["x from the core's middle (Å)", "y", "the clean site's volume (% over the crystal's)", "nearest atoms", "binding (eV)"], "rows": [[3.8, -4.8, -2.2, "14 Mo at 2.61–3.13 Å", 0.02], [-18.5, 0.2, 0.0, "14 Mo at 2.71–3.12 Å", 0.0, "between the dislocations"], [1.3, -4.9, -2.9, "14 Mo at 2.62–3.11 Å", -0.01], [0.0, -2.8, -4.9, "14 Mo at 2.58–3.08 Å", -0.01], [-1.4, 1.9, 12.4, "12 Mo at 2.70–3.31 Å", -0.02], [1.2, -0.5, -3.1, "10 Mo at 2.43–3.03 Å", -0.13]]}, "structures_in_PBEsol": {"about": "Of the main states. Atoms are given in Å from the guest, with z along the line, and at the core y normal to {110}. The crystal's nearest neighbours are 2.71 Å apart. A Löwdin charge depends on its basis, and suits only a comparison of the two places.", "clean_core": {"atoms_unlike_the_crystal's_by_common_neighbour_analysis_in_2.71_ang_of_line": {"other": 4}}, "at_the_core": {"ang_from_the_core's_middle": 6.1, "side": "the extra half-plane's (compressed)", "clean_site's_Voronoi_volume_percent_over_the_crystal's": -2.2, "nearest_atoms": "14 Mo at 2.61–3.13 Å", "ang_off_its_site": 0.0, "host_atoms_that_moved_over_0.3_bonds": 0, "Lowdin_charge_e": 0.27, "moment_added_to_the_cell_muB": 0.0, "atoms": ["Ti 0.00 0.00 0.00", "Mo 2.46 0.15 0.86", "Mo -2.47 -0.10 -0.86", "Mo 1.27 -2.19 -0.89", "Mo -1.28 2.17 0.91", "Mo 0.00 0.00 -2.73", "Mo 0.00 0.00 2.73", "Mo -1.22 -2.29 0.95", "Mo 1.15 2.35 -0.96", "Mo 2.45 0.15 -1.85", "Mo -2.46 -0.11 1.85", "Mo -1.28 2.16 -1.80", "Mo 1.26 -2.17 1.82", "Mo -1.21 -2.28 -1.76", "Mo 1.14 2.33 1.75"]}, "in_the_perfect_crystal": {"nearest_atoms": "14 Mo at 2.72–3.12 Å", "ang_off_its_site": 0.0, "host_atoms_that_moved_over_0.3_bonds": 0, "Lowdin_charge_e": 0.28, "moment_added_to_the_cell_muB": 0.0, "atoms": ["Ti 0.00 0.00 0.00", "Mo 2.56 0.00 0.91", "Mo -2.56 0.00 -0.91", "Mo 1.28 2.22 -0.91", "Mo -1.28 -2.22 0.91", "Mo -1.28 2.22 0.91", "Mo 1.28 -2.22 -0.91", "Mo 0.00 0.00 -2.73", "Mo 0.00 0.00 2.73", "Mo 2.55 0.00 -1.80", "Mo -2.55 0.00 1.80", "Mo -1.27 2.21 -1.80", "Mo 1.27 -2.21 1.80", "Mo -1.27 -2.20 -1.80", "Mo 1.27 2.20 1.80"]}}, "notes_on_the_results": {"doubts": ["The defect is hardly bound or is repelled, so the value is only that of the best place tried, 6 Å from the core's middle, and would tend to zero farther out."]}, "run_times": ["PBEsol relaxation of the host alone in the dipole's cell, with a search for lower electronic states, in our DFT code (609 atoms): 175 s on one H200.", "a search of a defect's sites and shapes, with the learned potential PET-MAD, 2 runs (216 to 609 atoms): 58 to 83 s each on 16 vCPUs (AMD EPYC, Intel Xeon).", "PBEsol relaxation of the defect in the dipole's cell, with a search for lower electronic states, in our DFT code, 4 runs (609 atoms): 173 to 183 s each on one H200.", "PBEsol relaxation of the defect in the dipole's cell, with a search for lower electronic states, in our DFT code, 2 runs (609 atoms): 195 s each on one H100.", "PBEsol single point of the host alone in the dipole's cell, on a finer mesh, in our DFT code (609 atoms): 94 s on one H100.", "PBEsol single point of the defect in the dipole's cell, on a finer mesh, in our DFT code, 2 runs (609 atoms): 82 to 85 s each on one H200.", "PBEsol single point of the defect in the dipole's cell, on a finer mesh, in our DFT code (609 atoms): 107 s on one H100.", "r²SCAN single point of the defect in the dipole's cell, with a search for lower electronic states, in our DFT code (609 atoms): 285 s on one H100.", "r²SCAN single point of the host alone in the dipole's cell, with a search for lower electronic states, in our DFT code (609 atoms): 256 s on one H100.", "RPBE single point of the defect in the dipole's cell, with a search for lower electronic states, in our DFT code (609 atoms): 154 s on one H200.", "RPBE single point of the host alone in the dipole's cell, with a search for lower electronic states, in our DFT code (609 atoms): 140 s on one H200.", "PBEsol relaxation of the host alone in the perfect supercell, with a search for lower electronic states, in our DFT code (216 atoms): 694 s on 16 vCPUs (AMD EPYC).", "PBEsol relaxation of the defect in the perfect supercell, with a search for lower electronic states, in our DFT code (216 atoms): 776 s on 16 vCPUs (AMD EPYC).", "PBEsol single point of the host alone in the perfect supercell, on a finer mesh, in our DFT code (216 atoms): 24 s on one H100.", "PBEsol single point of the defect in the perfect supercell, on a finer mesh, in our DFT code (216 atoms): 28 s on one H200.", "r²SCAN single point of the defect in the perfect supercell, with a search for lower electronic states, in our DFT code (216 atoms): 1,698 s on 16 vCPUs (AMD EPYC).", "r²SCAN single point of the host alone in the perfect supercell, with a search for lower electronic states, in our DFT code (216 atoms): 1,395 s on 16 vCPUs (AMD EPYC).", "RPBE single point of the defect in the perfect supercell, with a search for lower electronic states, in our DFT code (216 atoms): 780 s on 16 vCPUs (AMD EPYC).", "RPBE single point of the host alone in the perfect supercell, with a search for lower electronic states, in our DFT code (216 atoms): 748 s on 16 vCPUs (AMD EPYC)."]}